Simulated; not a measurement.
{"series": "Ordered monolayers: R = undec-10-enyl; bare Ag(111); 4.63 molecules per nm²", "what_changes": "the head", "about": "These values are gathered from the members' own records, and the series may have further members that aren't given here. A pair of members is compared in the methods that have both. The methods disagree on it if two put it in opposite orders, each by more than any stated margin, and it's otherwise too close to tell if one is within that margin. Signs are counted likewise. A percentage is null where the mean size is within the margin. Agreement between methods doesn't show that they're right.", "quantities": [{"quantity": "the energy of the equation, per molecule, in eV", "methods_and_checks": ["Plane-wave PAW DFT in VASP 6.6.1, at 0 K with no vibrations. rev-vdW-DF2 relaxed the structures, and r²SCAN+rVV10, optB88-vdW and BEEF-vdW are single points on those. These calculations missed our marks against measured monolayers, as their changes of work function are off by 69 to 87%, mostly too negative, and their energies are unchecked. A second, harder search of 55 random layers found a packing over 0.1 eV lower for 3 of them, by up to 0.3 eV (16%). It moved their changes of work function, which depend strongly on the packing, by about 0.14 eV (12%) on average, and by up to 1.6 eV."], "members": [{"member": "R–COOH → RCOO* + ½ H₂", "rev-vdW-DF2": -1.03, "r²SCAN+rVV10": -1.27, "optB88-vdW": -1.51, "BEEF-vdW": -0.67}, {"member": "R–PO(OH)₂ → RPO₃H* + ½ H₂", "rev-vdW-DF2": -1.85, "r²SCAN+rVV10": -2.19, "optB88-vdW": -2.38, "BEEF-vdW": -1.23}, {"member": "R–SH → RS* + ½ H₂", "rev-vdW-DF2": -1.53, "r²SCAN+rVV10": -1.7, "optB88-vdW": -1.91, "BEEF-vdW": -0.9}], "agreement": {"margin": 0.1, "all methods": {"on_each_member's_sign": {"agree": 3, "disagree": 0}, "on_each_pair's_order": {"agree": 3, "disagree": 0}}, "r²SCAN+rVV10 against rev-vdW-DF2": {"on_each_member's_sign": {"agree": 3, "disagree": 0}, "on_each_pair's_order": {"agree": 3, "disagree": 0}, "mean_difference": -0.25, "mean_absolute_difference_as_percent_of_the_mean_size": 17.0, "mean_absolute_difference_in_changes_between_members_as_percent_of_their_mean_size": 20.7}, "optB88-vdW against rev-vdW-DF2": {"on_each_member's_sign": {"agree": 3, "disagree": 0}, "on_each_pair's_order": {"agree": 3, "disagree": 0}, "mean_difference": -0.463, "mean_absolute_difference_as_percent_of_the_mean_size": 31.5, "mean_absolute_difference_in_changes_between_members_as_percent_of_their_mean_size": 18.3}, "BEEF-vdW against rev-vdW-DF2": {"on_each_member's_sign": {"agree": 3, "disagree": 0}, "on_each_pair's_order": {"agree": 3, "disagree": 0}, "mean_difference": 0.537, "mean_absolute_difference_as_percent_of_the_mean_size": 36.5, "mean_absolute_difference_in_changes_between_members_as_percent_of_their_mean_size": 32.9}}}, {"quantity": "the change of work function, in eV", "methods_and_checks": ["Plane-wave PAW DFT in VASP 6.6.1, at 0 K with no vibrations. rev-vdW-DF2 relaxed the structures, and r²SCAN+rVV10, optB88-vdW and BEEF-vdW are single points on those. These calculations missed our marks against measured monolayers, as their changes of work function are off by 69 to 87%, mostly too negative, and their energies are unchecked. A second, harder search of 55 random layers found a packing over 0.1 eV lower for 3 of them, by up to 0.3 eV (16%). It moved their changes of work function, which depend strongly on the packing, by about 0.14 eV (12%) on average, and by up to 1.6 eV."], "members": [{"member": "R–COOH → RCOO* + ½ H₂", "rev-vdW-DF2": -0.15, "r²SCAN+rVV10": -0.05, "optB88-vdW": -0.14, "BEEF-vdW": 0.09}, {"member": "R–PO(OH)₂ → RPO₃H* + ½ H₂", "rev-vdW-DF2": -0.43, "r²SCAN+rVV10": -0.35, "optB88-vdW": -0.43, "BEEF-vdW": -0.21}, {"member": "R–SH → RS* + ½ H₂", "rev-vdW-DF2": -0.22, "r²SCAN+rVV10": -0.12, "optB88-vdW": -0.23, "BEEF-vdW": 0.0}], "agreement": {"margin": 0.3, "all methods": {"on_each_member's_sign": {"agree": 0, "disagree": 0, "too_close_to_tell": 3}, "on_each_pair's_order": {"agree": 0, "disagree": 0, "too_close_to_tell": 3}}, "r²SCAN+rVV10 against rev-vdW-DF2": {"on_each_member's_sign": {"agree": 1, "disagree": 0, "too_close_to_tell": 2}, "on_each_pair's_order": {"agree": 0, "disagree": 0, "too_close_to_tell": 3}, "mean_difference": 0.0933, "mean_absolute_difference_as_percent_of_the_mean_size": null, "mean_absolute_difference_in_changes_between_members_as_percent_of_their_mean_size": null}, "optB88-vdW against rev-vdW-DF2": {"on_each_member's_sign": {"agree": 1, "disagree": 0, "too_close_to_tell": 2}, "on_each_pair's_order": {"agree": 0, "disagree": 0, "too_close_to_tell": 3}, "mean_difference": 0.0, "mean_absolute_difference_as_percent_of_the_mean_size": null, "mean_absolute_difference_in_changes_between_members_as_percent_of_their_mean_size": null}, "BEEF-vdW against rev-vdW-DF2": {"on_each_member's_sign": {"agree": 0, "disagree": 0, "too_close_to_tell": 3}, "on_each_pair's_order": {"agree": 0, "disagree": 0, "too_close_to_tell": 3}, "mean_difference": 0.227, "mean_absolute_difference_as_percent_of_the_mean_size": null, "mean_absolute_difference_in_changes_between_members_as_percent_of_their_mean_size": null}}}]}